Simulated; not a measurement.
{"formula": "Cu10Ge3", "space_group": "P6_3", "property": "orbital make-up of the electronic states", "method": {"name": "r²SCAN, with Löwdin's projections of the states", "program": "our DFT code", "known_error": "In our tests on 61 crystals, our DFT code and VASP agreed within 0.05 eV on a centre and 1 point on a share nine times in ten, but another choice of orbitals often changes a share by 10 to 60% of itself, and typically moves a centre by 0.1 eV, or by 0.3 for an early metal's d and 0.7 for a metal's p."}, "notes": ["Our DFT code projects the states on free atoms' orbitals, made orthogonal by Löwdin's method, and our own script averages over energy, so counts and shares are approximate.", "A shell's centre is the mean energy of the middle 80% of its filled states, over all its element's atoms, and its marks are the means around their 10% and 90% points. Its count includes its share of the bonds, so a formally empty shell has one too.", "Energies are from the Fermi level, and states are counted down to −12 eV, or −17 for Ge 4s and Ge 4p. A shell may have gaps between its marks, so its centre is a mean and needn't be a level. Weight in a distant band can pull a mark far out, and the centre too.", "Densities of states are of both spins, and are converged to about 5%, except beside narrow peaks and in dips. Those at the Fermi level are averaged over about 0.1 eV, so beside a steep edge they take in its tail.", "The rest of the states lies in shells that aren't named, such as most elements' outer s, or in no orbital, as between the atoms. Most metals' empty p shells aren't projected on, so their neighbours' counts and shares take in part of that weight."], "caution": "The crystal's structure or ground state is in some doubt; see the notes after the results.", "structure": {"cell": {"a": 7.073, "c": 7.514}, "sites": [["Cu", "2a", 0, 0, 0], ["Cu", "2b", "1/3", "2/3", 0.0868], ["Cu", "2b", "1/3", "2/3", 0.4114], ["Cu", "2b", "1/3", "2/3", 0.7536], ["Cu", "6c", 0.0258, 0.7085, 0.2475], ["Cu", "6c", 0.0291, 0.6722, 0.5849], ["Ge", "6c", 0.0219, 0.6757, 0.9163]], "relaxed_in": "r²SCAN", "starting_structure": "a guess, made by putting other elements into another crystal's structure, and relaxing or resizing it with learned potentials"}, "values": {"filled_shells": {"Cu 3d": {"electrons_per_atom": 9.8, "centre_eV": -3.47, "lower_mark_eV": -4.9, "upper_mark_eV": -2.3}, "Ge 4s": {"electrons_per_atom": 1.5, "centre_eV": -9.56, "lower_mark_eV": -11.6, "upper_mark_eV": -2.4}, "Ge 4p": {"electrons_per_atom": 3.6, "centre_eV": -4.37, "lower_mark_eV": -7.2, "upper_mark_eV": -0.9}}, "states_at_the_fermi_level_per_eV_per_atom": 0.21, "mean_states_per_eV_per_atom_in_ranges_from_the_fermi_level": {"−1.5 to 0 eV": 0.33, "−0.3 to 0 eV": 0.22, "0 to 0.3 eV": 0.21, "0 to 1.5 eV": 0.21}, "shares_at_the_fermi_level_percent": {"Ge 4p": 38, "Cu 3d": 29, "Ge 4s": 7, "the rest": 25}, "states_at_the_fermi_level_per_eV_per_atom_of_its_element": {"Cu 3d": 0.081, "Ge 4s": 0.065, "Ge 4p": 0.35}}, "ground_state": {"method": "r²SCAN", "program": "our DFT code", "energy_above_hull_meV_per_atom": 36, "magnetic_order": "none"}, "notes_on_the_results": {"notes": ["Within 1.5 eV of the Fermi level the density of states, per eV and atom and averaged over about 0.1 eV, is highest (0.50) at −1.40 eV. Within 1.5 eV of the Fermi level it is lowest (0.17) at +1.35 eV.", "The remaining notes are on the crystal's structure and ground state.", "Learned potentials relaxed some other structures of this formula and put them higher, and DFT didn't calculate them, so one may still be lower."]}, "run_times": {"this_property": ["Our DFT code, r²SCAN single point with density of states (26 atoms, 180 k-points, 1,089-point k-mesh for the density of states): 2.3 min on 16 vCPUs (AMD EPYC)."]}}